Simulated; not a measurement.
{"material": "Fd-3m La₂Hf₂O₇(110) on F-43m ScPdSb(110)", "family": "junctions of semiconductors and insulators", "design": {"substrate": "ScPdSb", "film": "La2Hf2O7", "fit": 1}, "method": "One abrupt interface between two stoichiometric slabs in vacuum, at 0 K, with the film strained to the substrate. Indices are on the axes of each space group's standard setting. Each crystal was relaxed beforehand in r²SCAN+rVV10 in VASP. The learned potential PET-MAD ranked its faces and endings, and with D3 chose the arrangement, and but for magnetic metals and some other magnets set the film's thinning and inner displacements and each slab's far face, which DFT holds as they are. r²SCAN+rVV10 in our DFT code (PAW, 480 eV, dipole correction) relaxed up to 6 Å on each side of the interface, and the same atoms of each slab alone, for up to three pairs of endings. The values are those of the pair with the highest work of separation less the cost of its two cuts, which is the potential's less what the bare slabs gain in DFT. Band edges are those of the unstrained bulk crystals in HSE06, plus any spin–orbit shift from r²SCAN in VASP, lined up by the atoms' potentials in each slab's middle, and followed to the interface along any field there.", "check_against_measurements": {"summary": "The valence offsets were compared with published measurements on 103 pairs, whatever face was measured, and the conduction offsets on 40, many of them derived from measured gaps. They were 0.91 and 0.93 eV off (root mean square). Half of the valence offsets were within 0.38 eV, but 19 missed by over 1 eV, and the worst by 3.9 eV. Sorted afterwards, those with a face that is said to be made neutral by a partly filled plane, or with a warning of a field, did no better than predicting no change, and those with a gap of over 6 eV were about 1.2 eV off. The work and the dipole are unchecked. About a fifth of the library was added after this comparison: most of its magnets, ordered alloys and semimetals, every crystal of over 24 atoms, and those with Pr, Nd or a noble gas.", "properties": {"valence offset": {"bar": "missed, with a mean error in a change of 0.92 eV, against a bar of 0.35 and 1.76 for predicting no change", "least_change_taken_as_resolved": "0.95 eV"}, "conduction offset": {"bar": "missed, with a mean error in a change of 0.70 eV, against a bar of 0.35 and 1.42 for predicting no change", "least_change_taken_as_resolved": "0.95 eV"}}}, "known_limit": "Our DFT code often warns that a k-mesh, which is shifted off Γ, lacks the crystal's symmetry. For 107 bulk crystals with that warning, the HSE06 gaps were within 0.1 eV of VASP's. Its effect on the slabs is untested.", "warnings": ["Nothing tests how far the two crystals would react in time, or whether this interface could be grown. Other faces, endings or oxygen contents can give very different values."], "caution": "Some of these results are doubtful; see the notes after them.", "substrate": {"formula": "ScPdSb", "space_group": "F-43m", "lattice_lengths_A": [6.328, 6.328, 6.328], "face": "(110)", "cells_in_the_ending": 1, "outer_planes_before_relaxing": "ScPdSb, ScPdSb at 2.2 Å", "on_the_relaxed_bare_face": "each element's outermost atom lies at a depth of 0.0 Å for Sb, 0.3 Å for Sc and 0.3 Å for Pd", "hse06_gap_eV": 0.4, "r2scan_rvv10_gap_without_spin_orbit_coupling_eV": 0.33, "spin_orbit_coupling_included": true, "bare_ionisation_energy_eV": 3.98, "bare_electron_affinity_eV": 3.58}, "film": {"formula": "La2Hf2O7", "space_group": "Fd-3m", "lattice_lengths_A": [10.736, 10.736, 10.736], "face": "(110)", "cells_in_the_ending": 1, "outer_planes_before_relaxing": "O₂, LaHf at 0.3 Å, O₂ at 0.7 Å, La₂Hf₂O₆ at 2.2 Å (the cut goes through a plane of O₄, and leaves it partly filled, with O₂)", "on_the_relaxed_bare_face": "each element's outermost atom lies at a depth of 0.0 Å for O, 0.2 Å for La and 0.3 Å for Hf", "note": "The lattice lengths are the unstrained crystal's, and the bare levels the strained film's.", "hse06_gap_eV": 5.9, "r2scan_rvv10_gap_without_spin_orbit_coupling_eV": 4.76, "spin_orbit_coupling_included": true, "bare_ionisation_energy_eV": 6.74, "bare_electron_affinity_eV": 0.84}, "fit": "1 cell of La₂Hf₂O₇(110) on 3 of ScPdSb(110), with [1-10] along [1-1-2], in 84.9 Å² and 200 atoms; the film is strained by +2.1% and +2.1% in the plane and −1.3% along its normal", "values": {"valence_offset_eV": -3.91, "conduction_offset_eV": 1.6, "work_of_separation_J_per_m2": 0.97, "shortest_distance_across_A": 1.89, "interface_dipole_eV": -1.15, "alignment": "straddling (type I), with the lower conduction edge in ScPdSb and the higher valence edge in ScPdSb"}, "standard_errors": {}, "definitions": {"valence_offset_eV": "The film's valence edge less the substrate's.", "conduction_offset_eV": "The film's conduction edge less the substrate's.", "work_of_separation_J_per_m2": "The energy to part the interface into two relaxed slabs, with the film still strained.", "shortest_distance_across_A": "The shortest distance between an atom of the substrate and one of the film.", "interface_dipole_eV": "How far joining raises the film's levels against the substrate's, from where a common vacuum level puts them."}, "search": ["the learned potential PET-MAD, with D3's dispersion, relaxed 32 placings, and has a work of separation of 0.97 J/m² for this one", "ScPdSb ends, before relaxing and in one cell of its face, in ScPdSb, ScPdSb at 2.2 Å", "La₂Hf₂O₇ ends, before relaxing and in one cell of its face, in O₂, LaHf at 0.3 Å, O₂ at 0.7 Å, La₂Hf₂O₆ at 2.2 Å (the cut goes through a plane of O₄, and leaves it partly filled, with O₂)"], "other_endings": [], "bonding": "shortest distance across 1.89 Å (O–Sc, the film's atom first); contacts within 1.17 times their covalent radii and 0.7 Å of both atoms' shortest: O–Sc 2.4 per nm² at 1.89–2.11 Å, O–Pd 1.2 per nm² at 2.23 Å, Hf–Sb 1.2 per nm² at 2.78 Å, La–Sb 2.4 per nm² at 3.70–3.98 Å", "structure": {"cell_A": [[4.475, 6.328, 0.0], [-8.949, 6.328, 0.0], [0.0, 0.0, 56.0]], "symbols": "Sc Pd Sb Sc Pd Sb Sc Pd Sb Sc Pd Sb Sc Pd Sb Sc Pd Sb Sc Pd Sb Sc Pd Sb Sc Pd Sb Sc Pd Sb Sc Pd Sb Sc Pd Sb Sc Pd Sb Sc Pd Sb Sc Pd Sb Sc Pd Sb Sc Pd Sb Sc Pd Sb Sc Pd Sb Sc Pd Sb Sc Pd Sb Sc Pd Sb Sc Pd Sb Sc Pd Sb Sc Pd Sb Sc Pd Sb Sc Pd Sb Sc Pd Sb Sc Pd Sb Sc Pd Sb O O La Hf O O La La Hf Hf O O O O O O O O O O La La Hf Hf O O O O La La Hf Hf O O O O O O O O O O La La Hf Hf O O O O La La Hf Hf O O O O O O O O O O La La Hf Hf O O O O La La Hf Hf O O O O O O O O O O La La Hf Hf O O O O La La Hf Hf O O O O O O O O La Hf O O", "substrate_atoms": 90, "positions_from_the_learned_potential_A": [[-2.23, 9.43, 7.65], [-4.47, 7.83, 7.63], [-2.23, 6.23, 7.36], [-4.47, 6.32, 9.72], [-2.24, 11.07, 9.78], [-4.47, 9.5, 9.75], [-2.24, 9.49, 11.99], [-4.47, 7.91, 11.99], [-2.24, 6.33, 11.99], [-4.47, 6.33, 14.23], [-2.24, 11.07, 14.23], [-4.47, 9.49, 14.23], [-2.24, 9.49, 16.46], [-4.47, 7.91, 16.46], [-2.24, 6.33, 16.46], [-4.47, 6.33, 18.7], [-6.71, 4.75, 18.7], [-4.47, 9.49, 18.7], [-2.24, 9.49, 20.94], [-4.47, 7.91, 20.94], [-2.24, 6.33, 20.94], [-4.47, 6.33, 23.15], [-6.71, 4.75, 23.17], [-4.48, 9.51, 23.15], [-2.23, 9.48, 25.42], [-4.48, 7.93, 25.36], [-2.26, 6.38, 25.36], [-4.49, 6.33, 27.53], [-2.14, 10.94, 27.52], [-4.46, 9.39, 27.75], [-6.71, 9.43, 7.65], [0.01, 1.5, 7.63], [-6.7, 6.23, 7.36], [-4.47, 12.65, 9.72], [2.24, 4.74, 9.78], [0.0, 3.17, 9.75], [2.24, 3.16, 11.99], [-0.0, 1.58, 11.99], [-6.71, 6.33, 11.99], [-8.95, 6.33, 14.23], [2.24, 4.75, 14.23], [0.0, 3.16, 14.23], [2.24, 3.16, 16.46], [0.0, 1.58, 16.46], [-6.71, 6.33, 16.46], [0.0, 0.0, 18.7], [2.24, 4.75, 18.7], [0.0, 3.16, 18.7], [-6.71, 9.49, 20.94], [0.0, 1.58, 20.94], [-6.71, 6.33, 20.94], [-4.48, 12.64, 23.16], [2.23, 4.76, 23.19], [0.01, 3.15, 23.16], [-6.67, 9.54, 25.43], [0.02, 1.51, 25.34], [-6.68, 6.33, 25.39], [-4.31, 12.48, 27.64], [2.19, 4.87, 27.66], [-0.03, 3.24, 27.38], [-2.23, 3.11, 7.65], [0.01, 7.83, 7.63], [2.25, 6.23, 7.36], [0.0, 6.32, 9.72], [-2.24, 4.74, 9.78], [-4.47, 3.17, 9.75], [-2.24, 3.16, 11.99], [0.0, 7.91, 11.99], [2.24, 6.33, 11.99], [0.0, 6.33, 14.23], [-2.24, 4.75, 14.23], [-4.47, 3.16, 14.23], [-2.24, 3.16, 16.46], [0.0, 7.91, 16.46], [2.24, 6.33, 16.46], [-0.0, 6.33, 18.7], [-2.24, 4.75, 18.7], [-4.47, 3.16, 18.7], [-2.24, 3.16, 20.94], [0.0, 7.91, 20.94], [2.24, 6.33, 20.94], [0.01, 6.33, 23.17], [-2.23, 4.74, 23.17], [-4.48, 3.17, 23.16], [-2.27, 3.14, 25.37], [-0.01, 7.92, 25.38], [2.22, 6.34, 25.44], [-0.22, 6.45, 27.69], [-2.33, 4.74, 27.46], [0.05, 9.41, 27.8], [0.14, 1.79, 48.62], [2.19, 4.46, 48.64], [2.38, 7.36, 48.41], [0.3, 3.86, 48.3], [-0.14, 5.89, 48.07], [-1.87, 3.46, 48.08], [-5.45, 10.27, 46.7], [-7.68, 7.05, 46.62], [-0.85, 6.91, 46.49], [-3.02, 3.9, 46.47], [3.34, 6.43, 46.63], [-5.59, 7.98, 46.53], [-2.64, 5.91, 46.47], [0.77, 8.24, 46.73], [0.84, 3.43, 46.5], [-3.09, 10.96, 46.59], [0.01, 6.0, 44.98], [-1.89, 8.22, 45.23], [-4.59, 4.42, 45.23], [-1.86, 3.37, 44.98], [-4.3, 7.1, 44.91], [2.49, 6.99, 44.62], [0.22, 3.87, 44.62], [-2.17, 10.3, 44.86], [0.32, 1.84, 44.35], [-6.78, 6.0, 44.36], [-4.11, 9.74, 44.34], [2.17, 4.45, 44.36], [-3.21, 3.92, 42.84], [-0.97, 7.09, 42.84], [-7.68, 7.09, 42.84], [-5.45, 10.25, 42.84], [-3.19, 6.28, 42.84], [1.25, 7.89, 42.84], [3.92, 6.0, 42.84], [-5.86, 8.17, 42.85], [-1.37, 9.74, 42.84], [-0.58, 4.43, 42.84], [-6.77, 6.0, 41.31], [0.35, 1.85, 41.31], [2.17, 4.42, 41.31], [-4.12, 9.75, 41.31], [2.38, 7.09, 40.97], [-4.33, 7.09, 40.97], [-2.09, 10.25, 40.97], [0.14, 3.93, 40.97], [-1.89, 8.17, 40.63], [-0.06, 6.0, 40.63], [-1.88, 3.42, 40.63], [-4.54, 4.42, 40.63], [-5.45, 10.25, 39.1], [-7.69, 7.09, 39.1], [-0.97, 7.09, 39.1], [-3.21, 3.92, 39.1], [3.52, 6.28, 39.1], [-5.46, 7.89, 39.1], [-2.79, 6.0, 39.1], [0.85, 8.17, 39.1], [0.87, 3.42, 39.1], [-2.82, 10.76, 39.1], [-0.06, 6.0, 37.56], [-1.89, 8.18, 37.57], [-4.54, 4.42, 37.57], [-1.88, 3.42, 37.56], [-4.33, 7.09, 37.23], [2.38, 7.09, 37.22], [0.15, 3.92, 37.22], [-2.09, 10.25, 37.23], [0.34, 1.85, 36.89], [-6.77, 6.0, 36.89], [-4.12, 9.75, 36.89], [2.17, 4.42, 36.89], [-3.4, 3.93, 35.39], [-1.02, 7.06, 35.45], [-7.64, 7.08, 35.38], [-5.43, 10.21, 35.37], [-3.22, 6.29, 35.32], [1.16, 7.89, 35.4], [3.93, 5.99, 35.37], [-5.89, 8.19, 35.4], [-1.4, 9.76, 35.31], [-0.44, 4.52, 35.32], [-6.75, 6.01, 33.84], [0.34, 1.85, 33.87], [2.19, 4.42, 33.82], [-4.1, 9.71, 33.86], [2.51, 7.0, 33.65], [-4.31, 7.12, 33.28], [-2.18, 10.32, 33.36], [0.24, 3.84, 33.52], [-1.89, 8.23, 32.97], [0.0, 5.92, 32.94], [-1.9, 3.4, 33.33], [-4.58, 4.45, 33.05], [-5.39, 10.29, 31.5], [-7.64, 6.96, 31.54], [-0.94, 7.05, 31.68], [-3.03, 3.92, 31.82], [3.43, 6.49, 31.74], [-5.53, 7.97, 31.62], [-2.68, 5.94, 31.63], [0.72, 8.32, 31.48], [0.92, 3.31, 31.58], [-3.06, 10.91, 31.63], [-0.35, 6.21, 29.78], [-1.59, 3.44, 30.47], [2.38, 7.44, 29.85], [0.24, 4.24, 29.98], [0.21, 0.55, 29.38], [2.12, 5.02, 29.85]], "relaxed_positions_A": [[-2.23, 9.43, 7.65], [-4.47, 7.83, 7.63], [-2.23, 6.23, 7.36], [-4.47, 6.32, 9.72], [-2.24, 11.07, 9.78], [-4.47, 9.5, 9.75], [-2.24, 9.49, 11.99], [-4.47, 7.91, 11.99], [-2.24, 6.33, 11.99], [-4.47, 6.33, 14.23], [-2.24, 11.07, 14.23], [-4.47, 9.49, 14.23], [-2.24, 9.49, 16.46], [-4.47, 7.91, 16.46], [-2.24, 6.33, 16.46], [-4.47, 6.33, 18.7], [-6.71, 4.75, 18.7], [-4.47, 9.49, 18.7], [-2.24, 9.49, 20.94], [-4.47, 7.91, 20.94], [-2.24, 6.33, 20.94], [-4.48, 6.32, 23.16], [-6.71, 4.75, 23.17], [-4.48, 9.5, 23.16], [-2.25, 9.49, 25.42], [-4.48, 7.89, 25.36], [-2.25, 6.37, 25.37], [-4.49, 6.3, 27.52], [-2.16, 10.95, 27.5], [-4.5, 9.35, 27.75], [-6.71, 9.43, 7.65], [0.01, 1.5, 7.63], [-6.7, 6.23, 7.36], [-4.47, 12.65, 9.72], [2.24, 4.74, 9.78], [0.0, 3.17, 9.75], [2.24, 3.16, 11.99], [0.0, 1.58, 11.99], [-6.71, 6.33, 11.99], [-8.95, 6.33, 14.23], [2.24, 4.75, 14.23], [0.0, 3.16, 14.23], [2.24, 3.16, 16.46], [0.0, 1.58, 16.46], [-6.71, 6.33, 16.46], [0.0, 0.0, 18.7], [2.24, 4.75, 18.7], [0.0, 3.16, 18.7], [-6.71, 9.49, 20.94], [0.0, 1.58, 20.94], [-6.71, 6.33, 20.94], [-4.48, 12.64, 23.17], [2.23, 4.76, 23.19], [0.01, 3.16, 23.17], [-6.67, 9.54, 25.45], [0.02, 1.51, 25.33], [-6.69, 6.32, 25.4], [-4.34, 12.47, 27.61], [2.17, 4.88, 27.66], [-0.03, 3.2, 27.41], [-2.23, 3.11, 7.65], [0.01, 7.83, 7.63], [2.25, 6.23, 7.36], [0.0, 6.32, 9.72], [-2.24, 4.74, 9.78], [-4.47, 3.17, 9.75], [-2.24, 3.16, 11.99], [0.0, 7.91, 11.99], [2.24, 6.33, 11.99], [0.0, 6.33, 14.23], [-2.24, 4.75, 14.23], [-4.47, 3.16, 14.23], [-2.24, 3.16, 16.46], [0.0, 7.91, 16.46], [2.24, 6.33, 16.46], [0.0, 6.33, 18.7], [-2.24, 4.75, 18.7], [-4.47, 3.16, 18.7], [-2.24, 3.16, 20.94], [0.0, 7.91, 20.94], [2.24, 6.33, 20.94], [0.01, 6.33, 23.18], [-2.23, 4.75, 23.16], [-4.48, 3.17, 23.16], [-2.26, 3.13, 25.37], [-0.02, 7.92, 25.36], [2.22, 6.34, 25.46], [-0.21, 6.45, 27.69], [-2.32, 4.74, 27.45], [0.05, 9.41, 27.8], [0.14, 1.78, 48.63], [2.19, 4.46, 48.65], [2.38, 7.35, 48.42], [0.3, 3.85, 48.31], [-0.14, 5.89, 48.08], [-1.87, 3.46, 48.09], [-5.45, 10.27, 46.71], [-7.68, 7.04, 46.63], [-0.85, 6.9, 46.5], [-3.02, 3.9, 46.48], [3.34, 6.43, 46.64], [-5.59, 7.98, 46.54], [-2.64, 5.9, 46.48], [0.77, 8.23, 46.75], [0.84, 3.42, 46.51], [-3.09, 10.96, 46.6], [0.01, 6.0, 44.99], [-1.89, 8.22, 45.24], [-4.59, 4.41, 45.24], [-1.86, 3.36, 44.99], [-4.3, 7.1, 44.92], [2.49, 6.99, 44.63], [0.22, 3.86, 44.63], [-2.17, 10.29, 44.87], [0.32, 1.83, 44.36], [-6.78, 6.0, 44.37], [-4.11, 9.73, 44.35], [2.17, 4.45, 44.37], [-3.21, 3.92, 42.86], [-0.97, 7.08, 42.86], [-7.68, 7.08, 42.86], [-5.45, 10.24, 42.86], [-3.19, 6.28, 42.86], [1.25, 7.89, 42.86], [3.92, 6.0, 42.85], [-5.86, 8.17, 42.86], [-1.37, 9.74, 42.86], [-0.58, 4.43, 42.85], [-6.77, 6.0, 41.32], [0.35, 1.84, 41.32], [2.17, 4.42, 41.32], [-4.12, 9.74, 41.32], [2.38, 7.08, 40.98], [-4.33, 7.08, 40.98], [-2.09, 10.25, 40.98], [0.14, 3.92, 40.98], [-1.89, 8.17, 40.64], [-0.06, 6.0, 40.65], [-1.88, 3.42, 40.64], [-4.54, 4.42, 40.64], [-5.45, 10.24, 39.11], [-7.69, 7.08, 39.11], [-0.97, 7.08, 39.11], [-3.21, 3.92, 39.11], [3.52, 6.28, 39.11], [-5.46, 7.89, 39.11], [-2.8, 6.0, 39.11], [0.85, 8.17, 39.11], [0.87, 3.41, 39.11], [-2.82, 10.75, 39.11], [-0.06, 6.0, 37.58], [-1.89, 8.17, 37.58], [-4.54, 4.42, 37.58], [-1.88, 3.42, 37.58], [-4.33, 7.08, 37.24], [2.38, 7.08, 37.24], [0.15, 3.92, 37.24], [-2.09, 10.25, 37.24], [0.34, 1.84, 36.9], [-6.77, 6.0, 36.9], [-4.12, 9.74, 36.9], [2.17, 4.42, 36.9], [-3.36, 3.93, 35.4], [-1.02, 7.08, 35.43], [-7.64, 7.07, 35.38], [-5.43, 10.21, 35.37], [-3.22, 6.29, 35.34], [1.17, 7.89, 35.41], [3.93, 5.98, 35.38], [-5.89, 8.18, 35.42], [-1.39, 9.74, 35.34], [-0.47, 4.49, 35.34], [-6.74, 6.0, 33.85], [0.35, 1.84, 33.88], [2.19, 4.4, 33.82], [-4.09, 9.71, 33.87], [2.49, 7.01, 33.63], [-4.3, 7.09, 33.28], [-2.17, 10.31, 33.36], [0.24, 3.83, 33.53], [-1.88, 8.21, 33.0], [-0.01, 5.91, 32.97], [-1.9, 3.38, 33.32], [-4.57, 4.43, 33.08], [-5.38, 10.29, 31.52], [-7.64, 6.97, 31.56], [-0.94, 7.03, 31.69], [-3.04, 3.89, 31.82], [3.45, 6.47, 31.75], [-5.54, 7.98, 31.67], [-2.68, 5.92, 31.67], [0.74, 8.27, 31.53], [0.88, 3.27, 31.59], [-3.03, 10.89, 31.63], [-0.36, 6.2, 29.78], [-1.62, 3.44, 30.45], [2.39, 7.4, 29.84], [0.22, 4.22, 29.98], [0.22, 0.47, 29.38], [2.12, 4.98, 29.88]], "largest_force_eV_per_A": 0.017}, "notes_on_the_results": {"warnings": ["La₂Hf₂O₇'s bare levels, and so the dipole, are those of its partly filled plane, and may be far from a real surface's. So may the line-up, where the crystals hardly bond.", "The joined cell has rearranged, moving an atom of O in La₂Hf₂O₇ by 1.4 Å, and another search could end elsewhere.", "The crystals have begun to react or mix, and the values include that. These atoms have lost at least half of their shortest bonds to their own crystal, and are bonded to the other: 1 O of La₂Hf₂O₇ (from Hf to Sc)."]}, "run_times": ["structure search with the learned potential PET-MAD and D3 (200 atoms): 498 s on 16 vCPUs (AMD EPYC).", "r²SCAN+rVV10 potentials and edges of a bulk crystal in our DFT code, 2 runs (3 to 22 atoms): 9 to 10 s each on 16 vCPUs (AMD EPYC, Intel Xeon).", "HSE06 band edges of a bulk crystal in our DFT code (3 atoms): 9 s on 16 vCPUs (AMD EPYC).", "HSE06 band edges of a bulk crystal in our DFT code (22 atoms): 20 s on 60 vCPUs (AMD EPYC).", "r²SCAN+rVV10 relaxation of a slab in our DFT code, 3 runs (90 to 200 atoms): 85 to 1,589 s each on 16 vCPUs (AMD EPYC, Intel Xeon).", "r²SCAN+rVV10 single point of a slab in our DFT code, 3 runs (90 to 200 atoms): 83 to 619 s each on 16 vCPUs (AMD EPYC, Intel Xeon)."]}